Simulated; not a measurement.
{"reaction": "RuCp2 + PH3 → Ru(PH2)Cp + CpH", "what": "Protolysis in the gas: the PH2 of PH3 takes the place of Cp on Ru, and that leaves with its H.", "abbreviations": {"CpH": "cyclopentadiene, C5H6", "Cp": "cyclopentadienyl, C5H5"}, "about": "One reaction of two uncharged molecules in the gas. The first is a precursor for atomic layer or chemical vapour deposition, a fragment of one or the product of its earlier exchanges, and the other a co-reactant, etchant, by-product or radical that it may meet. Such reactions run where doses overlap, and are only analogues of those on a surface. The reaction was listed by rule, so the same pair may react faster in another way, and its molecules may never have been made. Each is taken as a monomer, though some, such as BH3 and many of Al's, dimerise. Formulas show which atoms are joined, and no multiple bonds.", "method": {"program": "PySCF 2.15.1, in Gaussian basis sets with density fitting. Elements beyond Kr have scalar-relativistic core potentials, and lighter ones no relativity.", "search": "The learned potential OrbMol-v2 searched each molecule's shapes, conformers and spins. It sought the path from random guesses with the bonds half made, and by drawing the free molecules together, and followed each saddle down on both sides. Isomers of one complex are taken to interconvert freely.", "structures": "The lowest few forms of each molecule and the lowest path's saddles were relaxed in ωB97X-D3(BJ), in def2-TZVP with def2-SVP on C and H. So were that path's intermediates, and the reactants' complex and the deepest one where the potential binds them by over 34 kJ/mol, in one whole spin. That functional also gave the harmonic vibrations (by finite differences), the dipoles, the Mayer bond orders and the Hirshfeld charges, whose free atoms are spherical, spin-restricted Hartree–Fock ones.", "energies": "Single points on those structures in def2-TZVPD, with no counterpoise correction. ωB97M-V is the main method, and each molecule has the spin that is lowest in it. Open shells are unrestricted, and so is a singlet saddle, pair's complex or molecule with a partly filled d shell, where ωB97X-D3(BJ) finds that lower. Those states were tested for stability only in that functional, from which the others start. The d⁰ molecules of Cr, Ru and Os were tested too, unless a doubt says otherwise, but are taken as open shells only where all four functionals prefer that by 8 kJ/mol or more, since exact exchange favours it. Other singlet molecules are restricted and untested. r²SCAN has no exact exchange, and usually puts barriers too low. Spin–orbit coupling is left out, but for the levels of free O, OH and halogen atoms, which are from separate first-order PBE0 runs in our DFT code.", "thermal_terms": "Ideal gases at 1 bar, of rigid rotors with unscaled harmonic vibrations, each in one conformer. The entropy of modes under about 100 cm⁻¹ is damped by Grimme's formula. All the methods share these terms.", "rates": "Transition-state theory from the free reactants over each saddle, with Eckart's tunnelling. That is in series with their meeting, as hard spheres 5 Å across, and with the products' parting, by detailed balance with such a meeting (or for a single product, with its falling apart at kT/h). They're forward rates, in the limit of high pressure, with any complex in a steady state. An error of 10 kJ/mol changes one eightfold at 300 °C. The shared entropies' error can be tenfold too, and isn't in the spread."}, "known_errors": ["Against measurements on small molecules, ωB97M-V missed three of our five marks. Its reaction enthalpies are off by 7 kJ/mol on average (8%) in 27 cases with no transition metal, which passed, and by 20 (24%) in 14 with one, which missed. Its 16 rates of abstraction are off threefold on average, which passed. Its 12 other rates are off twentyfold, and their changes between like cases by 106%, which missed. The worst are its only two of transition metals: Ti(NMe2)4 with NH3 is ten million times too slow, for no known reason, and Fe(CO)4 with H2, which changes spin, 20,000 times too fast. Its 20 activation energies are off by 7 kJ/mol (42%), which missed. In that order CCSD(T), which lacks that Ti case, is off by 6%, 16%, elevenfold, eightfold and 21%. Four more cases have no calculated rate. Nearly all the rates are of silanes and germanes, and none is of Mo, W, Ru, Rh or Ir, nor of an exchange between centres, a silylation, an addition to an oxo or a transfer of O.", "In 47 random cases with a rate, most of them small, a separate search from other random starts gave one over ten times higher in 1 (2%), by 300,000 times, and over ten times lower in 2.", "DFT refines only the potential's lowest saddle for a stage, unless that fails. "], "molecules": {"RuCp2": {"spin": "singlet", "reacting_bonds": ["Ru–C 2.17 Å, order 0.49; summed over that group's 5 donor atoms, 2.44"], "charges_e": ["Ru +0.30"], "dipole_D": 0.0, "symmetry_number": 10}, "PH3": {"spin": "singlet", "reacting_bonds": ["H–P 1.42 Å, order 0.98"], "dipole_D": 0.72, "symmetry_number": 3}, "Ru(PH2)Cp": {"spin": "singlet", "reacting_bonds": ["Ru–P 2.13 Å, order 1.28"], "charges_e": ["Ru +0.18"], "dipole_D": 2.13, "symmetry_number": 1}, "CpH": {"spin": "singlet", "reacting_bonds": ["H–C 1.11 Å, order 0.92"], "dipole_D": 0.49, "symmetry_number": 2}}, "reaction_enthalpy_at_298_K_kJ_mol": {"ωB97M-V": 254.1, "PW6B95-D3(BJ)": 252.1, "PBE0-D3(BJ)": 244.2, "r²SCAN-D4": 231.6, "range": "22.5 kJ/mol, 9% of their mean size", "signs": "agree"}, "of_which_zero_point_kJ_mol": -1.6, "reaction_entropy_at_298_K_J_mol_K": 59.1, "ωB97M-V_reaction_free_energy_at_1_bar_kJ_mol": {"100 °C": 232.0, "200 °C": 226.2, "300 °C": 220.3, "400 °C": 214.4}, "paths": [{"whole_spin": "singlet", "tries": 176, "path": "The lowest that one search found. A lower one may exist.", "another_search": "Those tries were in two searches, of which the other gave a path that DFT didn't confirm whole.", "stages": [{"saddle_between": "the reactants' complex and the products' complex, by descents on the potential, whose saddle is like this one", "imaginary_mode_cm-1": "1378i", "enthalpy_over_the_free_reactants_at_298_K_kJ_mol": {"ωB97M-V": 206.8, "PW6B95-D3(BJ)": 193.9, "PBE0-D3(BJ)": 164.5, "r²SCAN-D4": 149.7, "range": "57.1 kJ/mol, 32% of their mean size", "signs": "agree"}, "of_which_zero_point_kJ_mol": -1.5, "entropy_at_298_K_J_mol_K": -134.8, "parting": ["Ru–C 2.10 Å, order 0.55; summed over that group's 5 donor atoms, 1.47", "H–P 1.67 Å, order 0.47"], "forming": ["Ru–P 2.27 Å, order 0.91", "H–C 1.40 Å, order 0.46"], "charge_on_the_first_reactants_atoms_e": 0.03, "structure_Å": "Ru 0.00 0.00 0.00; C -0.90 0.06 -1.92; H -0.96 -0.78 -2.61; C -1.90 0.44 -0.95; H -2.83 -0.08 -0.74; C -1.44 1.63 -0.31; H -1.95 2.15 0.50; C -0.19 2.01 -0.89; H 0.40 2.88 -0.61; C 0.15 1.03 -1.87; H 1.05 1.03 -2.49; C 1.05 0.41 2.24; H 0.61 1.24 2.79; C 1.77 0.53 0.99; H 2.19 1.45 0.58; C 2.11 -0.80 0.60; H 2.79 -1.05 -0.21; C 1.90 -1.70 1.78; H 2.56 -2.53 2.02; C 1.27 -0.88 2.75; H 0.90 -1.23 3.72; P -0.40 -2.22 0.28; H 0.16 -3.00 -0.76; H -1.73 -2.70 0.13; H 0.76 -2.45 1.45"}], "lowest_complexes_found": [{"what": "the products' complex", "enthalpy_over_the_free_reactants_at_298_K_kJ_mol": {"ωB97M-V": 86.3, "PW6B95-D3(BJ)": 82.7, "PBE0-D3(BJ)": 67.5, "r²SCAN-D4": 63.6, "range": "22.7 kJ/mol, 30% of their mean size", "signs": "agree"}, "entropy_at_298_K_J_mol_K": -137.1, "parting": ["Ru–C 2.12 Å, order 0.55; summed over that group's 5 donor atoms, 2.39", "H–P 2.42 Å, order 0.00"], "forming": ["Ru–P 2.42 Å, order 0.83", "H–C 1.10 Å, order 0.94"], "charge_on_the_first_reactants_atoms_e": 0.17}, {"what": "an intermediate that of the reacting bonds has only the old Ru–C and the new Ru–P, off the path that was found", "enthalpy_over_the_free_reactants_at_298_K_kJ_mol": {"ωB97M-V": 152.2, "PW6B95-D3(BJ)": 152.3, "PBE0-D3(BJ)": 137.1, "r²SCAN-D4": 117.3, "range": "35.0 kJ/mol, 25% of their mean size", "signs": "agree"}, "entropy_at_298_K_J_mol_K": -129.2, "parting": ["Ru–C 2.13 Å, order 0.50; summed over that group's 5 donor atoms, 1.80", "H–P 2.32 Å, order 0.09"], "forming": ["Ru–P 2.37 Å, order 0.96", "H–C 2.45 Å, order 0.00"], "other_bonds_between_the_two": ["Ru–H 1.56 Å, order 0.81"], "charge_on_the_first_reactants_atoms_e": 0.25}]}], "rates": {"caution": "Some of these results are doubtful; see the notes after them.", "°C": [100, 200, 300, 400], "log10_rate_constant_cm3_per_molecule_and_s": {"ωB97M-V": [-42.6, -36.1, -32.0, -29.0], "PW6B95-D3(BJ)": [-41.7, -34.8, -30.8, -28.0], "PBE0-D3(BJ)": [-40.6, -33.3, -28.7, -25.9], "r²SCAN-D4": [-38.8, -31.9, -27.5, -24.8], "range": [3.8, 4.2, 4.5, 4.2]}, "ωB97M-V_log10_chance_per_collision": [-33.2, -26.8, -22.7, -19.8], "ωB97M-V_limited_at_300_°C_by": "a saddle", "ωB97M-V_tunnelling_factor_at_the_highest_saddle": [1.0, 1.0, 1.0, 1.0], "notes_on_the_results": {"caution": ["The other search's path has no rate, and may lie lower, so the real rate may be far higher than the one given."]}}, "doubts": ["Some of these results are doubtful; see the notes after them."], "notes_on_the_results": {"doubts": ["The other search's path has no rate, and may lie lower, so the real rate may be far higher than the one given."]}, "run_times": ["search over shapes, conformers and spins, with the learned potential OrbMol-v2, 4 runs (4 to 21 atoms): 14 to 160 s each on 4 vCPUs (AMD EPYC, Intel Xeon).", "ωB97X-D3(BJ) relaxations and vibrations, and single points in four functionals, in PySCF (21 atoms): 1,878 s on 8 vCPUs (AMD EPYC).", "ωB97X-D3(BJ) relaxations and vibrations, and single points in four functionals, in PySCF, 2 runs (4 to 11 atoms): 21 to 154 s each on 4 vCPUs (AMD EPYC).", "ωB97X-D3(BJ) relaxations and vibrations, and single points in four functionals, in PySCF (14 atoms): 1,796 s on 16 vCPUs (AMD EPYC).", "search for a reaction's path, with the learned potential OrbMol-v2, 2 runs (25 atoms): 1,353 to 1,937 s each on 16 vCPUs (AMD EPYC).", "ωB97X-D3(BJ) saddle search and vibrations, and single points in four functionals, in PySCF, 3 runs (25 atoms): 3,926 to 14,486 s each on 8 vCPUs (AMD EPYC).", "ωB97X-D3(BJ) relaxation of a complex, its vibrations, and single points in four functionals, in PySCF, 3 runs (25 atoms): 5,796 to 7,255 s each on 8 vCPUs (AMD EPYC)."]}